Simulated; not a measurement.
{"reaction": "Ni(dmap)2 + OH → Ni(CH3N(CH3)CHCH(CH3)O)(dmap) + H2O", "what": "Abstraction in the gas: OH takes H from C.", "abbreviations": {"dmap": "1-dimethylamino-2-propoxide, C5H12NO"}, "about": "One reaction of two uncharged molecules in the gas. The first is a precursor for atomic layer or chemical vapour deposition, a fragment of one or the product of its earlier exchanges, and the other a co-reactant, etchant, by-product or radical that it may meet. Such reactions run where doses overlap, and are only analogues of those on a surface. The reaction was listed by rule, so the same pair may react faster in another way, and its molecules may never have been made. Each is taken as a monomer, though some, such as BH3 and many of Al's, dimerise. Formulas show which atoms are joined, and no multiple bonds.", "method": {"program": "PySCF 2.15.1, in Gaussian basis sets with density fitting. Elements beyond Kr have scalar-relativistic core potentials, and lighter ones no relativity.", "search": "The learned potential OrbMol-v2 searched each molecule's shapes, conformers and spins. It sought the path from random guesses with the bonds half made, and by drawing the free molecules together, and followed each saddle down on both sides. Isomers of one complex are taken to interconvert freely.", "structures": "The lowest few forms of each molecule and the lowest path's saddles were relaxed in ωB97X-D3(BJ), in def2-TZVP with def2-SVP on C and H. So were that path's intermediates, and the reactants' complex and the deepest one where the potential binds them by over 34 kJ/mol, in one whole spin. That functional also gave the harmonic vibrations (by finite differences), the dipoles, the Mayer bond orders and the Hirshfeld charges, whose free atoms are spherical, spin-restricted Hartree–Fock ones. A structure that is marked as repeated is ωB97X-V's instead, as are its vibrations.", "energies": "Single points on those structures in def2-TZVPD, with no counterpoise correction. ωB97M-V is the main method, and each molecule has the spin that is lowest in it. Open shells are unrestricted, and so is a singlet saddle, pair's complex or molecule with a partly filled d shell, where ωB97X-D3(BJ) finds that lower. Those states were tested for stability only in that functional, from which the others start. The d⁰ molecules of Cr, Ru and Os were tested too, unless a doubt says otherwise, but are taken as open shells only where all four functionals prefer that by 8 kJ/mol or more, since exact exchange favours it. Other singlet molecules are restricted and untested. r²SCAN has no exact exchange, and usually puts barriers too low. Spin–orbit coupling is left out, but for the levels of free O, OH and halogen atoms, which are from separate first-order PBE0 runs in our DFT code.", "thermal_terms": "Ideal gases at 1 bar, of rigid rotors with unscaled harmonic vibrations, each in one conformer. The entropy of modes under about 100 cm⁻¹ is damped by Grimme's formula. All the methods share these terms.", "rates": "Transition-state theory from the free reactants over each saddle, with Eckart's tunnelling. That is in series with their meeting, as hard spheres 5 Å across, and with the products' parting, by detailed balance with such a meeting (or for a single product, with its falling apart at kT/h). They're forward rates, in the limit of high pressure, with any complex in a steady state. An error of 10 kJ/mol changes one eightfold at 300 °C. The shared entropies' error can be tenfold too, and isn't in the spread."}, "known_errors": ["Against measurements on small molecules, ωB97M-V missed three of our five marks. Its reaction enthalpies are off by 7 kJ/mol on average (8%) in 27 cases with no transition metal, which passed, and by 20 (24%) in 14 with one, which missed. Its 16 rates of abstraction are off threefold on average, which passed. Its 12 other rates are off twentyfold, and their changes between like cases by 106%, which missed. The worst are its only two of transition metals: Ti(NMe2)4 with NH3 is ten million times too slow, for no known reason, and Fe(CO)4 with H2, which changes spin, 20,000 times too fast. Its 20 activation energies are off by 7 kJ/mol (42%), which missed. In that order CCSD(T), which lacks that Ti case, is off by 6%, 16%, elevenfold, eightfold and 21%. Four more cases have no calculated rate. Nearly all the rates are of silanes and germanes, and none is of Mo, W, Ru, Rh or Ir, nor of an exchange between centres, a silylation, an addition to an oxo or a transfer of O.", "In 47 random cases with a rate, most of them small, a separate search from other random starts gave one over ten times higher in 1 (2%), by 300,000 times, and over ten times lower in 2.", "DFT refines only the potential's lowest saddle for a stage, unless that fails. "], "molecules": {"Ni(dmap)2": {"spin": "singlet", "other_spins_over_it_kJ_mol": {"triplet": {"ωB97M-V": 12.9, "PW6B95-D3(BJ)": 12.9, "PBE0-D3(BJ)": 5.3, "r²SCAN-D4": 21.1}}, "reacting_bonds": ["C–H 1.10 Å, order 0.90"], "charges_e": ["Ni +0.17", "C -0.03"], "dipole_D": 0.41, "symmetry_number": 2}, "OH": {"spin": "doublet", "dipole_D": 1.75, "symmetry_number": 1}, "Ni(CH3N(CH3)CHCH(CH3)O)(dmap)": {"repeated": "So it was repeated in ωB97X-V, which gave any structure and vibrations here. ", "spin": "doublet", "other_spins_over_it_kJ_mol": {"quartet": {"ωB97M-V": 34.9, "PW6B95-D3(BJ)": 42.8, "PBE0-D3(BJ)": 41.8, "r²SCAN-D4": 68.3}}, "charges_e": ["Ni +0.25"], "dipole_D": 1.57, "symmetry_number": 1}, "H2O": {"spin": "singlet", "reacting_bonds": ["O–H 0.96 Å, order 1.00"], "dipole_D": 2.05, "symmetry_number": 2}}, "reaction_enthalpy_at_298_K_kJ_mol": {"ωB97M-V": -100.4, "PW6B95-D3(BJ)": -114.2, "PBE0-D3(BJ)": -119.5, "r²SCAN-D4": -136.3, "range": "35.9 kJ/mol, 31% of their mean size", "signs": "agree"}, "of_which_zero_point_kJ_mol": -8.5, "reaction_entropy_at_298_K_J_mol_K": 45.0, "ωB97M-V_reaction_free_energy_at_1_bar_kJ_mol": {"100 °C": -116.8, "200 °C": -120.6, "300 °C": -124.5, "400 °C": -128.2}, "paths": [{"whole_spin": "doublet", "tries": 88, "path": "The lowest found. A lower one may exist.", "stages": [{"no_barrier": "On the potential the free reactants can fall together into the products' complex with no barrier. ωB97X-D3(BJ) single points at 18 places on that approach, from +5 to -77 kJ/mol over those molecules in their lowest spins, show none over 4 kJ/mol, though one between two of them wouldn't show, and that functional and basis tend to bind more than ωB97M-V does."}], "lowest_complexes_found": [{"what": "the reactants' complex", "enthalpy_over_the_free_reactants_at_298_K_kJ_mol": {"ωB97M-V": -136.8, "PW6B95-D3(BJ)": -140.2, "PBE0-D3(BJ)": -140.5, "r²SCAN-D4": -186.3, "range": "49.5 kJ/mol, 33% of their mean size", "signs": "agree"}, "entropy_at_298_K_J_mol_K": -147.9, "parting": ["C–H 1.10 Å, order 0.89"], "forming": ["O–H 2.47 Å, order 0.00"], "other_bonds_between_the_two": ["Ni–O 1.95 Å, order 0.78"], "charge_on_the_first_reactants_atoms_e": 0.31, "spin_on_them": 0.76}]}], "rates": {"no_saddle": "The methods enter only by the reaction's free energy, so their agreement says nothing of the rate's error.", "°C": [100, 200, 300, 400], "log10_rate_constant_cm3_per_molecule_and_s": {"hard spheres": [-9.3, -9.2, -9.2, -9.1]}, "ωB97M-V_log10_chance_per_collision": [0.0, 0.0, 0.0, 0.0], "ωB97M-V_limited_at_300_°C_by": "the reactants' meeting, so this is only a ceiling, and the need to line up can make the real rate far lower"}, "doubts": ["Some of these results are doubtful; see the notes after them."], "notes_on_the_results": {"doubts": ["Ni(CH3N(CH3)CHCH(CH3)O)(dmap) mixes spins (⟨S²⟩ is 1.15 in ωB97M-V, for 0.75), so one determinant describes it poorly, and nothing was projected out."]}, "run_times": ["search over shapes, conformers and spins, with the learned potential OrbMol-v2, 2 runs (38 to 39 atoms): 266 to 342 s each on 16 vCPUs (AMD EPYC).", "ωB97X-D3(BJ) relaxations and vibrations, and single points in four functionals, in PySCF (39 atoms): 8,293 s on 32 vCPUs (AMD EPYC).", "search over shapes, conformers and spins, with the learned potential OrbMol-v2, 2 runs (2 to 3 atoms): 9 to 13 s each on 4 vCPUs (Intel Xeon).", "ωB97X-D3(BJ) relaxations and vibrations, and single points in four functionals, in PySCF, 2 runs (2 to 3 atoms): 7 to 18 s each on 4 vCPUs (AMD EPYC).", "ωB97X-D3(BJ) relaxations and vibrations, and single points in four functionals, in PySCF (38 atoms): 24,563 s on 16 vCPUs (AMD EPYC).", "search for a reaction's path, with the learned potential OrbMol-v2 (41 atoms): 2,330 s on 16 vCPUs (AMD EPYC).", "ωB97X-D3(BJ) single points along a path, in PySCF (41 atoms): 10,600 s on 32 vCPUs (AMD EPYC).", "ωB97X-D3(BJ) relaxation of a complex, its vibrations, and single points in four functionals, in PySCF (41 atoms): 11,648 s on 32 vCPUs (AMD EPYC).", "ωB97X-V relaxations and vibrations, and single points in four functionals, in PySCF (38 atoms): 20,431 s on 32 vCPUs (AMD EPYC)."]}